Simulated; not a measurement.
{"material": "R-3 CaSnO₃(0001) on P6₃/mmc MoS₂(0001)", "family": "junctions of semiconductors and insulators", "design": {"substrate": "MoS2", "film": "CaSnO3 R-3", "fit": 1}, "method": "One abrupt interface between two stoichiometric slabs in vacuum, at 0 K, with the film strained to the substrate. Indices are on the axes of each space group's standard setting. Each crystal was relaxed beforehand in r²SCAN+rVV10 in VASP. The learned potential PET-MAD ranked its faces and endings, and with D3 chose the arrangement, and but for magnetic metals and some other magnets set the film's thinning and inner displacements and each slab's far face, which DFT holds as they are. r²SCAN+rVV10 in our DFT code (PAW, 480 eV, dipole correction) relaxed up to 6 Å on each side of the interface, and the same atoms of each slab alone, for up to three pairs of endings. The values are those of the pair with the highest work of separation less the cost of its two cuts, which is the potential's less what the bare slabs gain in DFT. Band edges are those of the unstrained bulk crystals in HSE06, plus any spin–orbit shift from r²SCAN in VASP, lined up by the atoms' potentials in each slab's middle, and followed to the interface along any field there.", "check_against_measurements": {"summary": "The valence offsets were compared with published measurements on 103 pairs, whatever face was measured, and the conduction offsets on 40, many of them derived from measured gaps. They were 0.91 and 0.93 eV off (root mean square). Half of the valence offsets were within 0.38 eV, but 19 missed by over 1 eV, and the worst by 3.9 eV. Sorted afterwards, those with a face that is said to be made neutral by a partly filled plane, or with a warning of a field, did no better than predicting no change, and those with a gap of over 6 eV were about 1.2 eV off. The work and the dipole are unchecked. About a fifth of the library was added after this comparison: most of its magnets, ordered alloys and semimetals, every crystal of over 24 atoms, and those with Pr, Nd or a noble gas.", "properties": {"valence offset": {"bar": "missed, with a mean error in a change of 0.92 eV, against a bar of 0.35 and 1.76 for predicting no change", "least_change_taken_as_resolved": "0.95 eV"}, "conduction offset": {"bar": "missed, with a mean error in a change of 0.70 eV, against a bar of 0.35 and 1.42 for predicting no change", "least_change_taken_as_resolved": "0.95 eV"}}}, "known_limit": "Our DFT code often warns that a k-mesh, which is shifted off Γ, lacks the crystal's symmetry. For 107 bulk crystals with that warning, the HSE06 gaps were within 0.1 eV of VASP's. Its effect on the slabs is untested.", "warnings": ["Nothing tests how far the two crystals would react in time, or whether this interface could be grown. Other faces, endings or oxygen contents can give very different values."], "substrate": {"formula": "MoS2", "space_group": "P6_3/mmc", "lattice_lengths_A": [3.175, 3.175, 12.402], "face": "(0001)", "cells_in_the_ending": 1, "outer_planes_before_relaxing": "S, Mo at 1.6 Å", "on_the_relaxed_bare_face": "each element's outermost atom lies at a depth of 0.0 Å for S and 1.6 Å for Mo", "hse06_gap_eV": 1.45, "r2scan_rvv10_gap_without_spin_orbit_coupling_eV": 1.01, "spin_orbit_coupling_included": true, "bare_ionisation_energy_eV": 5.73, "bare_electron_affinity_eV": 4.29}, "film": {"formula": "CaSnO3", "space_group": "R-3", "lattice_lengths_A": [5.504, 5.504, 15.254], "face": "(0001)", "cells_in_the_ending": 1, "outer_planes_before_relaxing": "Ca, O₃ at 0.9 Å, Sn at 1.9 Å, Sn at 2.3 Å", "on_the_relaxed_bare_face": "each element's outermost atom lies at a depth of 0.0 Å for Ca, 0.6 Å for O and 1.6 Å for Sn", "note": "The lattice lengths are the unstrained crystal's, and the bare levels the strained film's.", "hse06_gap_eV": 4.8, "r2scan_rvv10_gap_without_spin_orbit_coupling_eV": 3.74, "spin_orbit_coupling_included": true, "bare_ionisation_energy_eV": 5.32, "bare_electron_affinity_eV": 0.52}, "fit": "1 cell of CaSnO₃(0001) on 3 of MoS₂(0001), with [11-20] along [1-100], in 26.2 Å² and 76 atoms; the film is strained by −0.1% and −0.1% in the plane and +0.1% along its normal", "values": {"valence_offset_eV": -0.34, "conduction_offset_eV": 3.01, "work_of_separation_J_per_m2": 0.46, "shortest_distance_across_A": 3.09, "interface_dipole_eV": -0.75, "alignment": "straddling (type I), with the lower conduction edge in MoS₂ and the higher valence edge in MoS₂"}, "standard_errors": {}, "definitions": {"valence_offset_eV": "The film's valence edge less the substrate's.", "conduction_offset_eV": "The film's conduction edge less the substrate's.", "work_of_separation_J_per_m2": "The energy to part the interface into two relaxed slabs, with the film still strained.", "shortest_distance_across_A": "The shortest distance between an atom of the substrate and one of the film.", "interface_dipole_eV": "How far joining raises the film's levels against the substrate's, from where a common vacuum level puts them."}, "search": ["the learned potential PET-MAD, with D3's dispersion, relaxed 32 placings, and has a work of separation of 0.63 J/m² for this one", "MoS₂ ends, before relaxing and in one cell of its face, in S, Mo at 1.6 Å", "CaSnO₃ ends, before relaxing and in one cell of its face, in Ca, O₃ at 0.9 Å, Sn at 1.9 Å, Sn at 2.3 Å"], "other_endings": [], "bonding": "shortest distance across 3.09 Å (Ca–S, the film's atom first); contacts within 1.17 times their covalent radii and 0.7 Å of both atoms' shortest: Ca–S 11.5 per nm² at 3.09–3.10 Å", "structure": {"cell_A": [[0.0, 5.499, 0.0], [-4.762, -2.749, 0.0], [0.0, 0.0, 57.6]], "symbols": "S Mo S S Mo S S Mo S S Mo S S Mo S S Mo S S Mo S S Mo S S Mo S S Mo S S Mo S S Mo S Ca O O O Sn Sn O O O Ca Ca O O O Sn Sn O O O Ca Ca O O O Sn Sn O O O Ca Ca O O O Sn Sn O O O Ca", "substrate_atoms": 36, "positions_from_the_learned_potential_A": [[-1.59, 0.92, 7.25], [-3.18, 1.83, 8.81], [-1.59, 0.92, 10.36], [-3.17, 1.83, 13.41], [-1.59, 0.92, 14.97], [-3.17, 1.83, 16.52], [-1.59, 0.92, 19.61], [-3.17, 1.83, 21.17], [-1.59, 0.92, 22.72], [-3.17, 1.83, 25.73], [-1.58, 0.92, 27.29], [-3.17, 1.83, 28.83], [-3.18, -1.83, 7.25], [-0.0, 1.83, 8.81], [-3.18, -1.83, 10.36], [-0.0, 1.83, 13.41], [-3.17, -1.83, 14.97], [-0.0, 1.83, 16.52], [-3.17, -1.83, 19.61], [-0.0, 1.83, 21.17], [-3.17, -1.83, 22.72], [-4.76, -0.91, 25.73], [-3.17, 3.67, 27.28], [-0.0, 1.84, 28.83], [-0.0, 3.67, 7.25], [-1.59, -0.92, 8.81], [-0.0, 3.67, 10.36], [-1.59, 4.58, 13.41], [-0.0, 3.67, 14.97], [-1.59, 4.58, 16.52], [-0.0, 3.67, 19.61], [-1.59, 4.58, 21.17], [-0.0, 3.67, 22.72], [-1.58, -0.91, 25.73], [-4.76, 0.92, 27.28], [-1.58, -0.91, 28.83], [-3.18, -1.82, 50.35], [-1.37, 4.68, 49.68], [-0.18, 2.0, 49.68], [-3.22, 1.61, 49.68], [-1.59, 0.93, 48.66], [-0.0, 3.68, 48.44], [-0.25, -0.05, 47.37], [-1.42, 2.58, 47.37], [-3.11, 0.25, 47.37], [-3.18, -1.82, 46.42], [-1.59, 0.93, 45.54], [-4.5, -0.86, 44.6], [-3.35, 2.05, 44.6], [-1.68, 4.35, 44.6], [-0.0, 3.68, 43.63], [-3.18, -1.82, 43.25], [-3.44, -0.03, 42.27], [-4.6, 2.56, 42.28], [-1.5, 3.01, 42.27], [-1.59, 0.93, 41.33], [-0.0, 3.68, 40.45], [-2.92, 1.89, 39.51], [-1.76, -0.7, 39.51], [-0.1, 1.6, 39.51], [-3.18, -1.82, 38.54], [-1.59, 0.93, 38.16], [-1.85, 2.72, 37.18], [-3.01, -0.19, 37.18], [-4.67, -2.49, 37.18], [-0.0, 3.68, 36.22], [-3.18, -1.82, 35.33], [-1.33, 4.66, 34.45], [-0.19, 2.03, 34.45], [-3.25, 1.58, 34.45], [-1.59, 0.93, 33.35], [-0.0, 3.68, 33.13], [-0.2, -0.05, 32.14], [-1.44, 2.62, 32.14], [-3.14, 0.21, 32.14], [-3.18, -1.82, 31.35]], "relaxed_positions_A": [[-1.59, 0.92, 7.25], [-3.18, 1.83, 8.81], [-1.59, 0.92, 10.36], [-3.17, 1.83, 13.41], [-1.59, 0.92, 14.97], [-3.17, 1.83, 16.52], [-1.59, 0.92, 19.61], [-3.17, 1.83, 21.17], [-1.59, 0.92, 22.72], [-3.17, 1.84, 25.83], [-1.58, 0.92, 27.39], [-3.17, 1.83, 28.94], [-3.18, -1.83, 7.25], [-0.0, 1.83, 8.81], [-3.18, -1.83, 10.36], [0.0, 1.83, 13.41], [-3.17, -1.83, 14.97], [0.0, 1.83, 16.52], [-3.17, -1.83, 19.61], [0.0, 1.83, 21.17], [-3.17, -1.83, 22.72], [-4.76, -0.91, 25.83], [-3.17, 3.67, 27.38], [-0.01, 1.84, 28.94], [-0.0, 3.67, 7.25], [-1.59, -0.92, 8.81], [-0.0, 3.67, 10.36], [-1.59, 4.58, 13.41], [0.0, 3.67, 14.97], [-1.59, 4.58, 16.52], [0.0, 3.67, 19.61], [-1.59, 4.58, 21.17], [0.0, 3.67, 22.72], [-1.58, -0.91, 25.83], [-4.76, 0.92, 27.39], [-1.58, -0.91, 28.94], [-3.18, -1.82, 50.29], [-1.37, 4.67, 49.62], [-0.18, 2.0, 49.62], [-3.22, 1.61, 49.62], [-1.59, 0.93, 48.6], [-0.0, 3.68, 48.38], [-0.24, -0.05, 47.31], [-1.41, 2.58, 47.31], [-3.11, 0.25, 47.31], [-3.18, -1.83, 46.36], [-1.59, 0.93, 45.49], [-4.5, -0.86, 44.54], [-3.34, 2.05, 44.54], [-1.68, 4.34, 44.54], [-0.0, 3.68, 43.57], [-3.18, -1.82, 43.19], [-3.44, -0.03, 42.22], [-4.6, 2.55, 42.22], [-1.5, 3.01, 42.22], [-1.59, 0.93, 41.28], [-0.0, 3.68, 40.4], [-2.91, 1.89, 39.45], [-1.76, -0.7, 39.45], [-0.1, 1.59, 39.45], [-3.18, -1.82, 38.48], [-1.59, 0.93, 38.1], [-1.85, 2.72, 37.13], [-3.01, -0.19, 37.13], [-4.67, -2.49, 37.13], [-0.0, 3.68, 36.19], [-3.18, -1.82, 35.32], [-1.35, 4.65, 34.35], [-0.17, 2.02, 34.35], [-3.24, 1.61, 34.35], [-1.59, 0.93, 33.27], [-0.0, 3.68, 33.06], [-0.25, -0.08, 32.03], [-1.39, 2.59, 32.03], [-3.14, 0.27, 32.03], [-3.18, -1.82, 31.43]], "largest_force_eV_per_A": 0.029}, "run_times": ["structure search with the learned potential PET-MAD and D3 (76 atoms): 119 s on 16 vCPUs (AMD EPYC).", "r²SCAN+rVV10 potentials and edges of a bulk crystal in our DFT code, 2 runs (6 to 10 atoms): 5 to 6 s each on 16 vCPUs (AMD EPYC, Intel Xeon).", "HSE06 band edges of a bulk crystal in our DFT code, 2 runs (6 to 10 atoms): 6 to 25 s each on 16 vCPUs (AMD EPYC, Intel Xeon).", "r²SCAN+rVV10 relaxation of a slab in our DFT code, 3 runs (36 to 76 atoms): 29 to 259 s each on 16 vCPUs (AMD EPYC).", "r²SCAN+rVV10 single point of a slab in our DFT code, 3 runs (36 to 76 atoms): 23 to 182 s each on 16 vCPUs (AMD EPYC)."]}